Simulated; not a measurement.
{"material": "perovskite SrHfO₃ with 2 Sn for Hf in 8 formula units, with its cations in a quasi-random order, stress-free", "wanted": "its energy against competing phases", "series": ["perovskite SrMO₃ with 2 Sn for M in 8 formula units, with its cations in a quasi-random order, stress-free: M changes", "perovskite SrHfO₃ with n times 1 Sn for Hf, with its cations in a quasi-random order, stress-free: the share changes", "perovskite AHfO₃ with 2 Sn for Hf in 8 formula units, with its cations in a quasi-random order, stress-free: A changes"], "method": "Plane-wave PAW DFT in VASP 6.6.1 (a patched build, r10), at 0 K and without spin, in a neutral periodic cell, Sr₈Hf₆Sn₂O₂₄. It has a cutoff of 600 eV, mostly the GW potentials, a correction for Pulay stress, and 8 k-points, moved a quarter of a step off Γ. Its cations' order is the one in that cell whose pair correlations are nearest to a random alloy's. The learned potential PET-MAD searched for distortions from 34 shaken starts, and PBEsol relaxed its lowest 2 minima and went on from the lowest. As the cell repeats, its added Sn atoms form endless rows of sites under 4 Å apart. Each functional relaxed the atoms and the lattice itself, and went on downhill wherever a vibration at Γ was unstable, alone or with a strain, whose stiffness was taken from the learned potential. So only distortions with this cell's period were tried. Each other phase has its own search and relaxations, in a cell and on a k-mesh of its own. HSE06's energies are for the r²SCAN+rVV10 structures, as PBEsol's on a fine k-mesh plus the hybrid's change from it on a coarse one.", "definitions": "A formula unit is that of the undoped host, SrHfO₃, with its share of any added or missing atoms. Energies have no zero-point or thermal part, and no surfaces. A cell's framework is the bonds of the cations on Hf's sites, up to 1.3 times each one's mean length. The cell counts as its phase while it keeps most of the ideal framework's bonds, gains few others, and keeps roughly its shape, so it may be tilted, distorted, or rebuilt around a dopant. Coordinations are Hoppe's effective ones. Other compounds of these elements, which weren't tried, may lie lower.", "known_errors": ["These energies have no check against measurements for such oxides.", "In four cases, finer k-meshes moved these energies by up to 1.5 meV per formula unit (6% of that difference), and HSE06's by up to 4 meV (1% of that one).", "A doped cell is one arrangement, and not an average over them. So the arrangement, and the cell's shape, can decide the sign of a change, and of a trend with the share.", "The learned potential slightly favours polar forms. Of the first 135 cells that were searched again from another seed, two ended lower, by 1 and 4 meV per formula unit. "], "a_formula_unit_could_split_into": {"perovskite SrHfO₃": 0.75, "perovskite SrSnO₃": 0.25}, "its energy over the compounds into which it could split, in meV per formula unit": {"r²SCAN+rVV10": -22.2, "PBEsol": -23.6, "LDA": -24.9, "HSE06": -20.2, "methods_agree_on_the_sign": "yes"}, "each_phase_in_r²SCAN+rVV10": {"perovskite": {"space_group": "P2_1/m", "a_b_c_A": [4.066, 4.067, 4.065], "volume_per_formula_unit_A3": 67.22, "mean_bond_A_and_coordination": {"Sr": [2.69, 8.3], "Sn": [2.062, 6.0], "Hf": [2.074, 6.0]}, "framework's_bonds": {"ideal": 48, "lost": 0, "new": 0}, "largest_shift_from_an_ideal_site_A": 0.44, "HSE06_gap_eV": 5.46}, "perovskite SrHfO₃": {"space_group": "Pnma", "a_b_c_A": [4.078, 4.078, 4.071], "volume_per_formula_unit_A3": 67.69, "mean_bond_A_and_coordination": {"Sr": [2.687, 8.2], "Hf": [2.078, 6.0]}, "framework's_bonds": {"ideal": 24, "lost": 0, "new": 0}, "largest_shift_from_an_ideal_site_A": 0.41, "HSE06_gap_eV": 5.86}, "perovskite SrSnO₃": {"space_group": "Pnma", "a_b_c_A": [4.039, 4.039, 4.034], "volume_per_formula_unit_A3": 65.81, "mean_bond_A_and_coordination": {"Sr": [2.672, 8.4], "Sn": [2.057, 6.0]}, "framework's_bonds": {"ideal": 24, "lost": 0, "new": 0}, "largest_shift_from_an_ideal_site_A": 0.4, "HSE06_gap_eV": 3.63}}, "run_times": ["a search with the learned potential PET-MAD, 3 runs (20 to 40 atoms): 61 to 154 s each on 16 vCPUs (AMD EPYC, Intel Xeon).", "PBEsol permittivity and Born charges by perturbation theory in Quantum ESPRESSO (40 atoms): 1,791 s on 32 vCPUs (AMD EPYC).", "PBEsol forces on displaced atoms in Quantum ESPRESSO, 3 runs (40 atoms): 399 to 547 s each on 32 vCPUs (AMD EPYC)."]}